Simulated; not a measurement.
{"series": "Substitution in water of C=C(C)C(=O)OC[Si:1](C)(C)[O:2]CC, with 3 further water molecules", "what_changes": "the etchant", "about": "These values are gathered from the members' own records, and the series may have further members that aren't given here. A pair of members is compared in the methods that have both. The methods disagree on it if two put it in opposite orders, each by more than any stated margin, and it's otherwise too close to tell if one is within that margin. Signs are counted likewise. A percentage is null where the mean size is within the margin. Agreement between methods doesn't show that they're right.", "quantities": [{"quantity": "the free-energy barrier at 25 °C, in kJ/mol, as the largest rise from the separate reactants, their complex or an intermediate", "methods_and_checks": ["Each cluster is a free molecule, whose name gives the bond that breaks after a dash, or as atoms 1 and 2 of its SMILES, and one step's rate isn't a film's etch rate. The functionals' values are def2-TZVPD single points by PySCF 2.15.1, in SMD water unless another continuum is named, on B3LYP-D4's structures, which a learned potential proposed, and with B3LYP-D4's vibrations. Any CCSD(T) is Psi4 1.11's DLPNO, with MP2's correction to the basis limit and ωB97M-V's solvation. The separate reactants are the cluster alone, and the etchant with its waters, each at 1 mol/L but for water, which is pure. Every method's barrier is along the path whose top is the lowest found by ωB97M-V, though it may start from a minimum beside that path, and every method's highest free energy is on that same path, which needn't be the lowest by the other methods. These calculations missed their check against measurements. ωB97M-V's barriers are 13 kJ/mol (17%) off on average for molecules in water, and order 49 of 53 clearly different pairs rightly, but its differences are about as far off as the measured ones are large. Against films' etch rates it's 27 kJ/mol (30%) off for Si, Ge and their compounds, and 44 (54%) too low for metals' oxides. It orders only 24 of 35 clear pairs of films rightly, and wrongly makes nitride faster than silica in dilute HF, and Ge slower than Si in H₂O₂.", "Water's own path also runs in such a bath, so a barrier above water's doesn't mean that this etchant slows the step."], "members": [{"member": "OH⁻", "note": "Associative.", "ωB97M-V": 55.5, "PBE0-D3(BJ)": 65.1, "r²SCAN-D4": 54.7, "LC-ωPBE-D3(BJ)": 66.7, "ωB97M-V in C-PCM": 59.1}, {"member": "H₃O⁺ (hydrolysis)", "note": "Associative.", "ωB97M-V": 64.2, "PBE0-D3(BJ)": 69.3, "r²SCAN-D4": 69.1, "LC-ωPBE-D3(BJ)": 69.2, "ωB97M-V in C-PCM": 66.8}], "agreement": {"margin": 4.0, "all methods": {"on_each_member's_sign": {"agree": 2, "disagree": 0}, "on_each_pair's_order": {"agree": 0, "disagree": 0, "too_close_to_tell": 1}}, "PBE0-D3(BJ) against ωB97M-V": {"on_each_member's_sign": {"agree": 2, "disagree": 0}, "on_each_pair's_order": {"agree": 1, "disagree": 0}, "mean_difference": 7.35, "mean_absolute_difference_as_percent_of_the_mean_size": 12.3, "mean_absolute_difference_in_changes_between_members_as_percent_of_their_mean_size": 51.7}, "r²SCAN-D4 against ωB97M-V": {"on_each_member's_sign": {"agree": 2, "disagree": 0}, "on_each_pair's_order": {"agree": 1, "disagree": 0}, "mean_difference": 2.05, "mean_absolute_difference_as_percent_of_the_mean_size": 4.8, "mean_absolute_difference_in_changes_between_members_as_percent_of_their_mean_size": 65.5}, "LC-ωPBE-D3(BJ) against ωB97M-V": {"on_each_member's_sign": {"agree": 2, "disagree": 0}, "on_each_pair's_order": {"agree": 0, "disagree": 0, "too_close_to_tell": 1}, "mean_difference": 8.1, "mean_absolute_difference_as_percent_of_the_mean_size": 13.5, "mean_absolute_difference_in_changes_between_members_as_percent_of_their_mean_size": 71.3}, "ωB97M-V in C-PCM against ωB97M-V": {"on_each_member's_sign": {"agree": 2, "disagree": 0}, "on_each_pair's_order": {"agree": 1, "disagree": 0}, "mean_difference": 3.1, "mean_absolute_difference_as_percent_of_the_mean_size": 5.2, "mean_absolute_difference_in_changes_between_members_as_percent_of_their_mean_size": 11.5}}}, {"quantity": "the path's highest free energy above the separate reactants at 25 °C, in kJ/mol", "methods_and_checks": ["Each cluster is a free molecule, whose name gives the bond that breaks after a dash, or as atoms 1 and 2 of its SMILES, and one step's rate isn't a film's etch rate. The functionals' values are def2-TZVPD single points by PySCF 2.15.1, in SMD water unless another continuum is named, on B3LYP-D4's structures, which a learned potential proposed, and with B3LYP-D4's vibrations. Any CCSD(T) is Psi4 1.11's DLPNO, with MP2's correction to the basis limit and ωB97M-V's solvation. The separate reactants are the cluster alone, and the etchant with its waters, each at 1 mol/L but for water, which is pure. Every method's barrier is along the path whose top is the lowest found by ωB97M-V, though it may start from a minimum beside that path, and every method's highest free energy is on that same path, which needn't be the lowest by the other methods. These calculations missed their check against measurements. ωB97M-V's barriers are 13 kJ/mol (17%) off on average for molecules in water, and order 49 of 53 clearly different pairs rightly, but its differences are about as far off as the measured ones are large. Against films' etch rates it's 27 kJ/mol (30%) off for Si, Ge and their compounds, and 44 (54%) too low for metals' oxides. It orders only 24 of 35 clear pairs of films rightly, and wrongly makes nitride faster than silica in dilute HF, and Ge slower than Si in H₂O₂.", "Water's own path also runs in such a bath, so a barrier above water's doesn't mean that this etchant slows the step."], "members": [{"member": "OH⁻", "ωB97M-V": 55.5, "PBE0-D3(BJ)": 65.1, "r²SCAN-D4": 54.7, "LC-ωPBE-D3(BJ)": 66.7, "ωB97M-V in C-PCM": 59.1}, {"member": "H₃O⁺ (hydrolysis)", "ωB97M-V": 64.2, "PBE0-D3(BJ)": 69.3, "r²SCAN-D4": 69.1, "LC-ωPBE-D3(BJ)": 69.2, "ωB97M-V in C-PCM": 66.8}], "agreement": {"margin": 4.0, "all methods": {"on_each_member's_sign": {"agree": 2, "disagree": 0}, "on_each_pair's_order": {"agree": 0, "disagree": 0, "too_close_to_tell": 1}}, "PBE0-D3(BJ) against ωB97M-V": {"on_each_member's_sign": {"agree": 2, "disagree": 0}, "on_each_pair's_order": {"agree": 1, "disagree": 0}, "mean_difference": 7.35, "mean_absolute_difference_as_percent_of_the_mean_size": 12.3, "mean_absolute_difference_in_changes_between_members_as_percent_of_their_mean_size": 51.7}, "r²SCAN-D4 against ωB97M-V": {"on_each_member's_sign": {"agree": 2, "disagree": 0}, "on_each_pair's_order": {"agree": 1, "disagree": 0}, "mean_difference": 2.05, "mean_absolute_difference_as_percent_of_the_mean_size": 4.8, "mean_absolute_difference_in_changes_between_members_as_percent_of_their_mean_size": 65.5}, "LC-ωPBE-D3(BJ) against ωB97M-V": {"on_each_member's_sign": {"agree": 2, "disagree": 0}, "on_each_pair's_order": {"agree": 0, "disagree": 0, "too_close_to_tell": 1}, "mean_difference": 8.1, "mean_absolute_difference_as_percent_of_the_mean_size": 13.5, "mean_absolute_difference_in_changes_between_members_as_percent_of_their_mean_size": 71.3}, "ωB97M-V in C-PCM against ωB97M-V": {"on_each_member's_sign": {"agree": 2, "disagree": 0}, "on_each_pair's_order": {"agree": 1, "disagree": 0}, "mean_difference": 3.1, "mean_absolute_difference_as_percent_of_the_mean_size": 5.2, "mean_absolute_difference_in_changes_between_members_as_percent_of_their_mean_size": 11.5}}}]}